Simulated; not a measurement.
{"reaction": "ScBr3 + N2H4 → Sc(NH2NH)Br2 + HBr", "what": "Protolysis in the gas: the NH2NH of N2H4 takes the place of Br on Sc, and that leaves with its H.", "about": "One reaction of two uncharged molecules in the gas. The first is a precursor for atomic layer or chemical vapour deposition, a fragment of one or the product of its earlier exchanges, and the other a co-reactant, etchant, by-product or radical that it may meet. Such reactions run where doses overlap, and are only analogues of those on a surface. The reaction was listed by rule, so the same pair may react faster in another way, and its molecules may never have been made. Each is taken as a monomer, though some, such as BH3 and many of Al's, dimerise. Formulas show which atoms are joined, and no multiple bonds.", "method": {"program": "PySCF 2.15.1, in Gaussian basis sets with density fitting. Elements beyond Kr have scalar-relativistic core potentials, and lighter ones no relativity.", "search": "The learned potential OrbMol-v2 searched each molecule's shapes, conformers and spins. It sought the path from random guesses with the bonds half made, and by drawing the free molecules together, and followed each saddle down on both sides. Isomers of one complex are taken to interconvert freely.", "structures": "The lowest few forms of each molecule and the lowest path's saddles were relaxed in ωB97X-D3(BJ), in def2-TZVP with def2-SVP on C and H. So were that path's intermediates, and the reactants' complex and the deepest one where the potential binds them by over 34 kJ/mol, in one whole spin. That functional also gave the harmonic vibrations (by finite differences), the dipoles, the Mayer bond orders and the Hirshfeld charges, whose free atoms are spherical, spin-restricted Hartree–Fock ones.", "energies": "Single points on those structures in def2-TZVPD, with no counterpoise correction. ωB97M-V is the main method, and each molecule has the spin that is lowest in it. Open shells are unrestricted, and so is a singlet saddle, pair's complex or molecule with a partly filled d shell, where ωB97X-D3(BJ) finds that lower. Those states were tested for stability only in that functional, from which the others start. The d⁰ molecules of Cr, Ru and Os were tested too, unless a doubt says otherwise, but are taken as open shells only where all four functionals prefer that by 8 kJ/mol or more, since exact exchange favours it. Other singlet molecules are restricted and untested. r²SCAN has no exact exchange, and usually puts barriers too low. Spin–orbit coupling is left out, but for the levels of free O, OH and halogen atoms, which are from separate first-order PBE0 runs in our DFT code.", "CCSD(T)": "On restricted Hartree–Fock orbitals with a frozen core, in def2-TZVPP, plus MP2's change on going to def2-QZVPP. It isn't extrapolated to a complete basis. Transition metals' outer s and p shells, and the d shells of Ga to Br and In to I, are correlated in these valence bases with no counterpoise correction, which overbinds their saddles and complexes (by up to 26 kJ/mol, or 39%, in a few tests in MP2).", "thermal_terms": "Ideal gases at 1 bar, of rigid rotors with unscaled harmonic vibrations, each in one conformer. The entropy of modes under about 100 cm⁻¹ is damped by Grimme's formula. All the methods share these terms.", "rates": "Transition-state theory from the free reactants over each saddle, with Eckart's tunnelling. That is in series with their meeting, as hard spheres 5 Å across, and with the products' parting, by detailed balance with such a meeting (or for a single product, with its falling apart at kT/h). They're forward rates, in the limit of high pressure, with any complex in a steady state. An error of 10 kJ/mol changes one eightfold at 300 °C. The shared entropies' error can be tenfold too, and isn't in the spread."}, "known_errors": ["Against measurements on small molecules, ωB97M-V missed three of our five marks. Its reaction enthalpies are off by 7 kJ/mol on average (8%) in 27 cases with no transition metal, which passed, and by 20 (24%) in 14 with one, which missed. Its 16 rates of abstraction are off threefold on average, which passed. Its 12 other rates are off twentyfold, and their changes between like cases by 106%, which missed. The worst are its only two of transition metals: Ti(NMe2)4 with NH3 is ten million times too slow, for no known reason, and Fe(CO)4 with H2, which changes spin, 20,000 times too fast. Its 20 activation energies are off by 7 kJ/mol (42%), which missed. In that order CCSD(T), which lacks that Ti case, is off by 6%, 16%, elevenfold, eightfold and 21%. Four more cases have no calculated rate. Nearly all the rates are of silanes and germanes, and none is of Mo, W, Ru, Rh or Ir, nor of an exchange between centres, a silylation, an addition to an oxo or a transfer of O.", "In 47 random cases with a rate, most of them small, a separate search from other random starts gave one over ten times higher in 1 (2%), by 300,000 times, and over ten times lower in 2.", "DFT refines only the potential's lowest saddle for a stage, unless that fails. "], "molecules": {"ScBr3": {"spin": "singlet", "reacting_bonds": ["Sc–Br 2.41 Å, order 1.12"], "charges_e": ["Sc +0.59"], "dipole_D": 0.01, "symmetry_number": 6}, "N2H4": {"spin": "singlet", "reacting_bonds": ["H–N 1.02 Å, order 0.99"], "dipole_D": 2.04, "symmetry_number": 2}, "Sc(NH2NH)Br2": {"spin": "singlet", "reacting_bonds": ["Sc–N 1.95 Å, order 0.85; summed over that group's 2 donor atoms, 1.32"], "charges_e": ["Sc +0.57"], "dipole_D": 5.71, "symmetry_number": 1}, "HBr": {"spin": "singlet", "reacting_bonds": ["H–Br 1.42 Å, order 0.99"], "dipole_D": 0.95, "symmetry_number": 1}}, "reaction_enthalpy_at_298_K_kJ_mol": {"ωB97M-V": 15.0, "PW6B95-D3(BJ)": 20.5, "PBE0-D3(BJ)": 20.8, "r²SCAN-D4": 18.5, "CCSD(T)": 14.0, "range": "6.8 kJ/mol, 38% of their mean size", "signs": "agree"}, "of_which_zero_point_kJ_mol": -13.7, "reaction_entropy_at_298_K_J_mol_K": -6.0, "ωB97M-V_reaction_free_energy_at_1_bar_kJ_mol": {"100 °C": 17.2, "200 °C": 17.6, "300 °C": 17.7, "400 °C": 17.6}, "paths": [{"whole_spin": "singlet", "tries": 224, "path": "The lowest that one search found. A lower one may exist.", "another_search": "Those tries were in two searches, of which the other gave a fall through the same pass as a saddle here, and so only a ceiling on this rate.", "stages": [{"saddle_between": "the reactants' complex and the products' complex, by descents in DFT", "imaginary_mode_cm-1": "147i", "enthalpy_over_the_free_reactants_at_298_K_kJ_mol": {"ωB97M-V": -20.2, "PW6B95-D3(BJ)": -16.4, "PBE0-D3(BJ)": -20.9, "r²SCAN-D4": -26.1, "CCSD(T)": -28.4, "range": "12.0 kJ/mol, 54% of their mean size", "signs": "agree"}, "of_which_zero_point_kJ_mol": -9.8, "entropy_at_298_K_J_mol_K": -157.3, "parting": ["Sc–Br 2.78 Å, order 0.39", "H–N 1.91 Å, order 0.06"], "forming": ["Sc–N 2.01 Å, order 0.76; summed over that group's 2 donor atoms, 1.23", "H–Br 1.47 Å, order 0.84"], "charge_on_the_first_reactants_atoms_e": -0.1, "structure_Å": "Sc 0.00 0.00 0.00; Br 2.39 -0.50 -0.26; Br -1.42 -0.36 -2.37; Br -0.88 2.25 0.51; N -0.71 -1.08 1.74; H -0.08 -1.70 2.23; H -1.46 -0.76 2.35; N -1.16 -1.57 0.48; H -1.95 -0.95 -1.14; H -1.32 -2.57 0.48"}], "lowest_complexes_found": [{"what": "the reactants' complex", "enthalpy_over_the_free_reactants_at_298_K_kJ_mol": {"ωB97M-V": -161.0, "PW6B95-D3(BJ)": -155.5, "PBE0-D3(BJ)": -158.9, "r²SCAN-D4": -160.5, "range": "5.5 kJ/mol, 3% of their mean size", "signs": "agree"}, "entropy_at_298_K_J_mol_K": -147.9, "parting": ["Sc–Br 2.47 Å, order 0.96", "H–N 1.02 Å, order 0.94"], "forming": ["Sc–N 2.25 Å, order 0.36; summed over that group's 2 donor atoms, 0.66", "H–Br 3.14 Å, order 0.00"], "charge_on_the_first_reactants_atoms_e": -0.44}]}], "rates": {"°C": [100, 200, 300, 400], "log10_rate_constant_cm3_per_molecule_and_s": {"ωB97M-V": [-12.2, -12.3, -12.5, -12.6], "PW6B95-D3(BJ)": [-12.9, -12.7, -12.8, -12.9], "PBE0-D3(BJ)": [-12.8, -12.4, -12.4, -12.5], "r²SCAN-D4": [-12.5, -12.0, -12.0, -12.1], "CCSD(T)": [-11.8, -11.6, -11.8, -11.9], "range": [1.1, 1.1, 1.0, 1.0]}, "ωB97M-V_log10_chance_per_collision": [-2.8, -3.0, -3.2, -3.3], "ωB97M-V_limited_at_300_°C_by": "a saddle", "ωB97M-V_tunnelling_factor_at_the_highest_saddle": [1.0, 1.0, 1.0, 1.0]}, "doubts": ["Some of these results are doubtful; see the notes after them."], "notes_on_the_results": {"doubts": ["Its highest saddle lies below the free reactants in electronic energy, where transition-state theory overstates the rate. No barrier was sought on the way into the complex before it.", "At 100 °C and 1 bar a complex's free energy in ωB97M-V is 105 kJ/mol under both the free reactants' and the products'. So once collisions have cooled it the pair can be held there, and the products may come far more slowly than this rate, which counts only free reactants."]}, "run_times": ["search over shapes, conformers and spins, with the learned potential OrbMol-v2, 4 runs (2 to 8 atoms): 14 to 17 s each on 4 vCPUs (AMD EPYC, Intel Xeon).", "ωB97X-D3(BJ) relaxations and vibrations, and single points in four functionals, in PySCF, 2 runs (4 to 8 atoms): 132 to 341 s each on 8 vCPUs (AMD EPYC).", "ωB97X-D3(BJ) relaxations and vibrations, and single points in four functionals, in PySCF, 2 runs (2 to 6 atoms): 10 to 35 s each on 4 vCPUs (AMD EPYC).", "search for a reaction's path, with the learned potential OrbMol-v2, 2 runs (10 atoms): 121 to 270 s each on 16 vCPUs (AMD EPYC, Intel Xeon).", "ωB97X-D3(BJ) saddle search and vibrations, and single points in four functionals, in PySCF (10 atoms): 2,837 s on 8 vCPUs (AMD EPYC).", "ωB97X-D3(BJ) relaxation of a complex, its vibrations, and single points in four functionals, in PySCF, 2 runs (10 atoms): 1,082 to 1,258 s each on 8 vCPUs (AMD EPYC).", "CCSD(T) in a triple-zeta basis, and MP2 in that and a quadruple-zeta one, in PySCF (10 atoms): 2,842 s on 32 vCPUs (AMD EPYC).", "ωB97X-D3(BJ) single points along a path, in PySCF (10 atoms): 345 s on 8 vCPUs (AMD EPYC).", "CCSD(T) in a triple-zeta basis, and MP2 in that and a quadruple-zeta one, in PySCF (4 atoms): 346 s on 8 vCPUs (AMD EPYC).", "CCSD(T) in a triple-zeta basis, and MP2 in that and a quadruple-zeta one, in PySCF, 2 runs (2 to 6 atoms): 6 to 22 s each on 4 vCPUs (AMD EPYC).", "CCSD(T) in a triple-zeta basis, and MP2 in that and a quadruple-zeta one, in PySCF (8 atoms): 969 s on 16 vCPUs (AMD EPYC)."]}